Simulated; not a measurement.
{"formula": "Ba2BiCmO6", "space_group": "P2_1/c", "property": "altermagnetism and spin splitting", "method": {"name": "r²SCAN", "program": "dft", "known_error": "Its classing of a given order agreed with a second analysis for all 137 antiferromagnets in our tests, so it is as sure as the calculated order and structure."}, "notes": ["These values belong to the calculated collinear order, which may well not be the real one, and another order would have others.", "The values leave out spin–orbit coupling.", "The remaining notes are on the crystal's structure and ground state.", "Nearly all the compounds of Cm from which the hull is built are copies of like elements' compounds, so a missing competing phase is likelier than usual.", "The ground state's band edges weren't searched for again with spin–orbit coupling, so its gap with that may be too wide. The ground state's two gaps alone don't show whether spin–orbit coupling has inverted the bands.", "With spin–orbit coupling a gap in r²SCAN is usually too narrow, unless the bands are inverted, so it needn't be nearer the real one than the gap without.", "r²SCAN can choose the wrong magnetic order, or give one to a crystal that really has none."], "structure": {"cell": {"a": 6.189, "b": 6.148, "c": 10.637, "beta": 125.28}, "sites": [["Ba", "4e", 0.2435, 0.0096, 0.7488], ["Bi", "2a", 0, 0, 0], ["Cm", "2d", 0.5, 0, 0.5], ["O", "4e", 0.1895, 0.2453, 0.464], ["O", "4e", 0.2155, 0.7285, 0.4641], ["O", "4e", 0.3058, 0.006, 0.2392]], "relaxed_in": "r²SCAN", "starting_structure": "a guess, made by putting other elements into another crystal's structure, with its cell estimated from like compounds, by learned potentials and a fit to DFT's volumes"}, "values": {"is_altermagnet": false, "largest_spin_moment_within_a_sphere_μB": 6.25, "best_other_order_less_best_altermagnet_meV_per_magnetic_atom": -0.6}, "ground_state": {"method": "r²SCAN", "program": "dft", "energy_above_hull_meV_per_atom": 0, "magnetic_order": "antiferromagnetic"}, "notes_on_the_results": {"notes": ["In the calculated order, spins are opposed in 2/3 of the Cm–Cm pairs at 6.14 Å and in half at 6.17 Å. The real crystal's pattern can be another.", "It isn't an altermagnet, since a translation takes one spin's atoms to the other's, which makes the two spins' bands the same at every k-point. Of the orders that were searched, the best altermagnet lies 0.6 meV per Cm higher. That compares the best order of each sort on the structure and k-points of the search's rougher runs, and so leaves out what each gains by relaxing. The two oppose about the same shares of the near pairs of spins, so a list of orders by those shares may show them as one.", "The remaining notes are on the crystal's structure and ground state.", "At its size, the gap in r²SCAN is typically 20 to 40% too narrow, by our tests, and can be under half the real one."]}}